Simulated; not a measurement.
{"material": "Pnnm In₄Se₃(010) on Pm-3m Mg₃NF₃(100)", "family": "junctions of semiconductors and insulators", "design": {"substrate": "Mg3NF3", "film": "In4Se3", "fit": 1}, "method": "One abrupt interface between two stoichiometric slabs in vacuum, at 0 K, with the film strained to the substrate. Indices are on the axes of each space group's standard setting. Each crystal was relaxed beforehand in r²SCAN+rVV10 in VASP. The learned potential PET-MAD ranked its faces and endings, and with D3 chose the arrangement, and but for magnetic metals and some other magnets set the film's thinning and inner displacements and each slab's far face, which DFT holds as they are. r²SCAN+rVV10 in our DFT code (PAW, 480 eV, dipole correction) relaxed up to 6 Å on each side of the interface, and the same atoms of each slab alone, for up to three pairs of endings. The values are those of the pair with the highest work of separation less the cost of its two cuts, which is the potential's less what the bare slabs gain in DFT. Band edges are those of the unstrained bulk crystals in HSE06, plus any spin–orbit shift from r²SCAN in VASP, lined up by the atoms' potentials in each slab's middle, and followed to the interface along any field there.", "check_against_measurements": {"summary": "The valence offsets were compared with published measurements on 103 pairs, whatever face was measured, and the conduction offsets on 40, many of them derived from measured gaps. They were 0.91 and 0.93 eV off (root mean square). Half of the valence offsets were within 0.38 eV, but 19 missed by over 1 eV, and the worst by 3.9 eV. Sorted afterwards, those with a face that is said to be made neutral by a partly filled plane, or with a warning of a field, did no better than predicting no change, and those with a gap of over 6 eV were about 1.2 eV off. The work and the dipole are unchecked. About a fifth of the library was added after this comparison: most of its magnets, ordered alloys and semimetals, every crystal of over 24 atoms, and those with Pr, Nd or a noble gas.", "properties": {"valence offset": {"bar": "missed, with a mean error in a change of 0.92 eV, against a bar of 0.35 and 1.76 for predicting no change", "least_change_taken_as_resolved": "0.95 eV"}, "conduction offset": {"bar": "missed, with a mean error in a change of 0.70 eV, against a bar of 0.35 and 1.42 for predicting no change", "least_change_taken_as_resolved": "0.95 eV"}}}, "warnings": ["Only those faces of In₄Se₃ that have small cells were tried, so it may have one of lower energy.", "Nothing tests how far the two crystals would react in time, or whether this interface could be grown. Other faces, endings or oxygen contents can give very different values."], "substrate": {"formula": "Mg3NF3", "space_group": "Pm-3m", "lattice_lengths_A": [4.181, 4.181, 4.181], "face": "(100)", "cells_in_the_ending": 1, "outer_planes_before_relaxing": "Mg₂NF, MgF₂ at 2.1 Å", "on_the_relaxed_bare_face": "each element's outermost atom lies at a depth of 0.0 Å for F, 0.2 Å for Mg and 0.2 Å for N", "hse06_gap_eV": 5.48, "r2scan_rvv10_gap_without_spin_orbit_coupling_eV": 4.52, "spin_orbit_coupling_included": false, "bare_ionisation_energy_eV": 6.04, "bare_electron_affinity_eV": 0.56}, "film": {"formula": "In4Se3", "space_group": "Pnnm", "lattice_lengths_A": [12.372, 15.444, 4.085], "face": "(010)", "cells_in_the_ending": 1, "outer_planes_before_relaxing": "InSe, In at 1.7 Å, Se at 2.6 Å", "on_the_relaxed_bare_face": "each element's outermost atom lies at a depth of 0.0 Å for Se and 0.4 Å for In", "note": "The lattice lengths are the unstrained crystal's, and the bare levels the strained film's.", "hse06_gap_eV": 0.62, "r2scan_rvv10_gap_without_spin_orbit_coupling_eV": 0.45, "spin_orbit_coupling_included": true, "bare_ionisation_energy_eV": 4.87, "bare_electron_affinity_eV": 4.25}, "fit": "1 cell of In₄Se₃(010) on 3 of Mg₃NF₃(100), with [001] along [010], in 52.4 Å² and 147 atoms; the film is strained by +2.4% and +1.4% in the plane and −1.8% along its normal", "values": {"valence_offset_eV": 2.21, "conduction_offset_eV": -2.65, "work_of_separation_J_per_m2": 0.31, "shortest_distance_across_A": 2.58, "interface_dipole_eV": 1.04, "alignment": "straddling (type I), with the lower conduction edge in In₄Se₃ and the higher valence edge in In₄Se₃"}, "standard_errors": {"work_of_separation_J_per_m2": 0.02, "valence_offset_eV": 0.71, "conduction_offset_eV": 0.71, "interface_dipole_eV": 0.35, "shortest_distance_across_A": 0.01}, "definitions": {"valence_offset_eV": "The film's valence edge less the substrate's.", "conduction_offset_eV": "The film's conduction edge less the substrate's.", "work_of_separation_J_per_m2": "The energy to part the interface into two relaxed slabs, with the film still strained.", "shortest_distance_across_A": "The shortest distance between an atom of the substrate and one of the film.", "interface_dipole_eV": "How far joining raises the film's levels against the substrate's, from where a common vacuum level puts them.", "standard_errors": "Rough allowances for tied endings, a field in a slab, charge in r²SCAN's bands or a semimetal's gap on the k-mesh. They aren't statistical, and leave out the method's own error."}, "search": ["the learned potential PET-MAD, with D3's dispersion, relaxed 32 placings of 2 pairs of endings, and has a work of separation of 0.32 J/m² for this one", "Mg₃NF₃ ends, before relaxing and in one cell of its face, in Mg₂NF, MgF₂ at 2.1 Å", "In₄Se₃ ends, before relaxing and in one cell of its face, in InSe, In at 1.7 Å, Se at 2.6 Å"], "other_endings": ["in the same DFT with Mg₃NF₃ ending in MgF₂, Mg₂NF at 2.1 Å, which ranks 0.05 J/m² behind: valence offset +0.78 eV, conduction offset −4.08 eV, dipole +0.33 eV and work of separation 0.26 J/m², with a bare ionisation energy of 5.32 eV for Mg₃NF₃ and In–F nearest across (its joined cell's furthest atom, of In, moved 0.30 Å)", "another pair of endings ties with the first, in this ranking or in the potential's alone, so its values could have come first"], "bonding": "shortest distance across 2.58 Å (In–N, the film's atom first); contacts within 1.17 times their covalent radii and 0.7 Å of both atoms' shortest: Se–Mg 1.9 per nm² at 2.78 Å, In–Mg 1.9 per nm² at 3.09 Å", "structure": {"cell_A": [[4.181, 0.0, 0.0], [0.0, 12.544, 0.0], [0.0, 0.0, 60.48]], "symbols": "Mg F F Mg Mg N F Mg F F Mg Mg N F Mg F F Mg Mg N F Mg F F Mg Mg N F Mg F F Mg Mg N F Mg F F Mg Mg N F Mg F F Mg Mg N F Mg F F Mg Mg N F Mg F F Mg Mg N F Mg F F Mg Mg N F Mg F F Mg Mg N F Mg F F Mg Mg N F Mg F F Mg Mg N F Mg F F Mg Mg N F Mg F F Mg Mg N F In Se In Se In In Se Se In In Se In Se In In Se In Se In In Se Se In In Se In Se In In Se In Se In In Se Se In In Se In Se In", "substrate_atoms": 105, "positions_from_the_learned_potential_A": [[2.09, 2.09, 6.98], [2.08, 12.54, 6.91], [4.18, 2.09, 6.91], [4.18, 2.09, 9.01], [2.09, 12.54, 9.0], [2.09, 2.09, 9.03], [4.18, 12.54, 9.04], [2.09, 2.09, 11.12], [2.09, 12.54, 11.12], [4.18, 2.09, 11.12], [0.0, 2.09, 13.22], [2.09, 0.0, 13.22], [2.09, 2.09, 13.22], [0.0, 0.0, 13.22], [2.09, 2.09, 15.31], [2.09, 0.0, 15.31], [0.0, 2.09, 15.31], [0.0, 2.09, 17.4], [2.09, 0.0, 17.4], [2.09, 2.09, 17.4], [0.0, 0.0, 17.4], [2.09, 2.09, 19.49], [2.09, 0.0, 19.49], [0.0, 2.09, 19.49], [0.0, 2.09, 21.58], [2.09, 0.0, 21.6], [2.09, 2.09, 21.6], [0.0, 0.01, 21.6], [2.09, 2.12, 23.7], [2.09, 0.03, 23.7], [0.0, 2.09, 23.73], [0.0, 2.11, 25.75], [2.1, 12.49, 25.78], [2.1, 2.08, 25.88], [0.0, 0.02, 25.9], [2.09, 6.27, 6.98], [2.08, 4.18, 6.91], [4.18, 6.27, 6.91], [4.18, 6.27, 9.01], [2.09, 4.18, 9.0], [2.09, 6.27, 9.03], [4.18, 4.18, 9.04], [2.09, 6.27, 11.12], [2.09, 4.18, 11.12], [4.18, 6.27, 11.12], [0.0, 6.27, 13.22], [2.09, 4.18, 13.22], [2.09, 6.27, 13.22], [0.0, 4.18, 13.22], [2.09, 6.27, 15.31], [2.09, 4.18, 15.31], [0.0, 6.27, 15.31], [0.0, 6.27, 17.4], [2.09, 4.18, 17.4], [2.09, 6.27, 17.4], [0.0, 4.18, 17.4], [2.09, 6.27, 19.49], [2.09, 4.18, 19.49], [0.0, 6.27, 19.49], [0.0, 6.27, 21.59], [2.09, 4.18, 21.6], [2.09, 6.27, 21.58], [0.0, 4.18, 21.59], [2.09, 6.26, 23.69], [2.09, 4.16, 23.71], [0.0, 6.27, 23.67], [0.0, 6.29, 25.8], [2.09, 4.25, 25.98], [2.09, 6.31, 25.75], [0.0, 4.17, 25.93], [2.09, 10.45, 6.98], [2.08, 8.36, 6.91], [4.18, 10.45, 6.91], [4.18, 10.45, 9.01], [2.09, 8.36, 9.0], [2.09, 10.45, 9.03], [4.18, 8.36, 9.04], [2.09, 10.45, 11.12], [2.09, 8.36, 11.12], [4.18, 10.45, 11.12], [0.0, 10.45, 13.22], [2.09, 8.36, 13.22], [2.09, 10.45, 13.22], [0.0, 8.36, 13.22], [2.09, 10.45, 15.31], [2.09, 8.36, 15.31], [0.0, 10.45, 15.31], [0.0, 10.45, 17.4], [2.09, 8.36, 17.4], [2.09, 10.45, 17.4], [0.0, 8.36, 17.4], [2.09, 10.45, 19.49], [2.09, 8.36, 19.49], [0.0, 10.45, 19.49], [0.0, 10.45, 21.58], [2.09, 8.36, 21.59], [2.09, 10.46, 21.58], [0.0, 8.37, 21.57], [2.09, 10.43, 23.68], [2.09, 8.37, 23.66], [0.0, 10.45, 23.67], [0.01, 10.44, 25.8], [2.1, 8.37, 25.81], [2.1, 10.44, 25.77], [0.0, 8.37, 26.02], [4.18, 7.57, 53.2], [4.18, 10.43, 53.57], [2.09, 10.7, 51.98], [2.09, 8.16, 50.93], [2.09, 12.11, 49.59], [0.0, 8.16, 49.14], [2.1, 4.4, 49.14], [0.0, 10.73, 48.38], [2.09, 1.98, 48.1], [0.0, 5.64, 47.9], [0.0, 1.82, 46.38], [2.09, 11.04, 46.02], [2.09, 8.1, 46.04], [4.18, 4.38, 45.43], [0.0, 7.98, 44.39], [2.09, 4.26, 43.79], [2.09, 1.34, 43.8], [0.0, 10.54, 43.45], [4.18, 6.48, 42.06], [2.09, 10.41, 41.73], [0.0, 1.64, 41.43], [2.09, 7.9, 40.81], [4.17, 4.15, 40.51], [2.09, 0.2, 40.18], [2.08, 4.27, 38.79], [0.0, 7.61, 38.43], [4.18, 10.54, 38.46], [2.09, 1.71, 37.85], [2.09, 10.66, 36.81], [4.18, 1.84, 36.21], [4.18, 4.76, 36.21], [2.09, 8.1, 35.87], [2.09, 11.96, 34.34], [4.18, 8.28, 34.16], [2.09, 4.4, 33.87], [0.0, 10.67, 33.13], [2.09, 1.85, 32.94], [4.18, 5.83, 32.75], [0.0, 1.84, 31.21], [0.0, 4.39, 30.4], [2.09, 4.38, 28.77], [2.1, 1.56, 28.39]], "relaxed_positions_A": [[2.09, 2.09, 6.98], [2.08, 12.54, 6.91], [4.18, 2.09, 6.91], [4.18, 2.09, 9.01], [2.09, 12.54, 9.0], [2.09, 2.09, 9.03], [4.18, 12.54, 9.04], [2.09, 2.09, 11.12], [2.09, 12.54, 11.12], [4.18, 2.09, 11.12], [0.0, 2.09, 13.22], [2.09, 0.0, 13.22], [2.09, 2.09, 13.22], [0.0, 0.0, 13.22], [2.09, 2.09, 15.31], [2.09, 0.0, 15.31], [0.0, 2.09, 15.31], [0.0, 2.09, 17.4], [2.09, 0.0, 17.4], [2.09, 2.09, 17.4], [0.0, 0.0, 17.4], [2.09, 2.09, 19.49], [2.09, 0.0, 19.49], [0.0, 2.09, 19.49], [0.0, 2.09, 21.58], [2.09, 0.0, 21.6], [2.09, 2.09, 21.6], [0.0, 0.01, 21.6], [2.09, 2.12, 23.7], [2.09, 0.04, 23.71], [0.0, 2.1, 23.73], [0.0, 2.11, 25.76], [2.09, 12.49, 25.79], [2.09, 2.08, 25.88], [0.0, 0.02, 25.88], [2.09, 6.27, 6.98], [2.08, 4.18, 6.91], [4.18, 6.27, 6.91], [4.18, 6.27, 9.01], [2.09, 4.18, 9.0], [2.09, 6.27, 9.03], [4.18, 4.18, 9.04], [2.09, 6.27, 11.12], [2.09, 4.18, 11.12], [4.18, 6.27, 11.12], [0.0, 6.27, 13.22], [2.09, 4.18, 13.22], [2.09, 6.27, 13.22], [0.0, 4.18, 13.22], [2.09, 6.27, 15.31], [2.09, 4.18, 15.31], [0.0, 6.27, 15.31], [0.0, 6.27, 17.4], [2.09, 4.18, 17.4], [2.09, 6.27, 17.4], [0.0, 4.18, 17.4], [2.09, 6.27, 19.49], [2.09, 4.18, 19.49], [0.0, 6.27, 19.49], [0.0, 6.27, 21.59], [2.09, 4.18, 21.6], [2.09, 6.27, 21.59], [0.0, 4.17, 21.59], [2.09, 6.25, 23.69], [2.09, 4.15, 23.71], [0.0, 6.27, 23.67], [0.0, 6.29, 25.79], [2.09, 4.25, 26.0], [2.09, 6.3, 25.75], [0.0, 4.16, 25.94], [2.09, 10.45, 6.98], [2.08, 8.36, 6.91], [4.18, 10.45, 6.91], [4.18, 10.45, 9.01], [2.09, 8.36, 9.0], [2.09, 10.45, 9.03], [4.18, 8.36, 9.04], [2.09, 10.45, 11.12], [2.09, 8.36, 11.12], [4.18, 10.45, 11.12], [0.0, 10.45, 13.22], [2.09, 8.36, 13.22], [2.09, 10.45, 13.22], [0.0, 8.36, 13.22], [2.09, 10.45, 15.31], [2.09, 8.36, 15.31], [0.0, 10.45, 15.31], [0.0, 10.45, 17.4], [2.09, 8.36, 17.4], [2.09, 10.45, 17.4], [0.0, 8.36, 17.4], [2.09, 10.45, 19.49], [2.09, 8.36, 19.49], [0.0, 10.45, 19.49], [0.0, 10.45, 21.59], [2.09, 8.36, 21.59], [2.09, 10.46, 21.59], [0.0, 8.37, 21.58], [2.09, 10.44, 23.68], [2.09, 8.37, 23.67], [0.0, 10.45, 23.68], [0.0, 10.44, 25.81], [2.09, 8.36, 25.81], [2.09, 10.44, 25.76], [0.0, 8.37, 26.0], [4.18, 7.59, 53.22], [4.18, 10.46, 53.59], [2.09, 10.72, 52.0], [2.09, 8.18, 50.95], [2.09, 12.14, 49.61], [0.0, 8.18, 49.16], [2.1, 4.42, 49.16], [0.0, 10.76, 48.4], [2.1, 2.01, 48.12], [0.01, 5.66, 47.92], [0.01, 1.85, 46.4], [2.09, 11.06, 46.04], [2.1, 8.13, 46.06], [4.18, 4.4, 45.45], [0.0, 8.01, 44.41], [2.09, 4.28, 43.81], [2.09, 1.36, 43.82], [0.01, 10.56, 43.47], [4.18, 6.51, 42.08], [2.1, 10.44, 41.75], [0.0, 1.66, 41.45], [2.09, 7.93, 40.83], [4.18, 4.17, 40.53], [2.1, 0.22, 40.2], [2.09, 4.3, 38.81], [0.0, 7.64, 38.45], [4.18, 10.57, 38.48], [2.09, 1.74, 37.87], [2.09, 10.69, 36.83], [4.18, 1.86, 36.22], [4.18, 4.79, 36.23], [2.09, 8.13, 35.89], [2.09, 11.94, 34.34], [4.18, 8.29, 34.19], [2.09, 4.38, 33.85], [-0.0, 10.66, 33.1], [2.09, 1.83, 32.94], [4.18, 5.84, 32.78], [0.0, 1.81, 31.19], [0.0, 4.37, 30.44], [2.09, 4.36, 28.78], [2.09, 1.58, 28.41]], "largest_force_eV_per_A": 0.051}, "run_times": ["structure search with the learned potential PET-MAD and D3 (147 atoms): 220 s on 16 vCPUs (AMD EPYC).", "r²SCAN+rVV10 potentials and edges of a bulk crystal in our DFT code, 2 runs (7 to 28 atoms): 11 to 17 s each on 16 vCPUs (AMD EPYC, Intel Xeon).", "HSE06 band edges of a bulk crystal in our DFT code (7 atoms): 4 s on 16 vCPUs (Intel Xeon).", "HSE06 band edges of a bulk crystal in our DFT code (28 atoms): 13 s on 60 vCPUs (AMD EPYC).", "r²SCAN+rVV10 relaxation of a slab in our DFT code, 5 runs (42 to 147 atoms): 58 to 846 s each on 16 vCPUs (AMD EPYC, Intel Xeon).", "r²SCAN+rVV10 single point of a slab in our DFT code, 5 runs (42 to 147 atoms): 65 to 294 s each on 16 vCPUs (Intel Xeon)."]}